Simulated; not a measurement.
{"material": "F-43m GaP(110) on C2/m AlNbO₄(20-1)", "family": "junctions of semiconductors and insulators", "design": {"substrate": "AlNbO4", "film": "GaP", "fit": 1}, "method": "One abrupt interface between two stoichiometric slabs in vacuum, at 0 K, with the film strained to the substrate. Indices are on the axes of each space group's standard setting. Each crystal was relaxed beforehand in r²SCAN+rVV10 in VASP. The learned potential PET-MAD ranked its faces and endings, and with D3 chose the arrangement, and but for magnetic metals and some other magnets set the film's thinning and inner displacements and each slab's far face, which DFT holds as they are. r²SCAN+rVV10 in our DFT code (PAW, 480 eV, dipole correction) relaxed up to 6 Å on each side of the interface, and the same atoms of each slab alone, for up to three pairs of endings. The values are those of the pair with the highest work of separation less the cost of its two cuts, which is the potential's less what the bare slabs gain in DFT. Band edges are those of the unstrained bulk crystals in HSE06, plus any spin–orbit shift from r²SCAN in VASP, lined up by the atoms' potentials in each slab's middle, and followed to the interface along any field there.", "check_against_measurements": {"summary": "The valence offsets were compared with published measurements on 103 pairs, whatever face was measured, and the conduction offsets on 40, many of them derived from measured gaps. They were 0.91 and 0.93 eV off (root mean square). Half of the valence offsets were within 0.38 eV, but 19 missed by over 1 eV, and the worst by 3.9 eV. Sorted afterwards, those with a face that is said to be made neutral by a partly filled plane, or with a warning of a field, did no better than predicting no change, and those with a gap of over 6 eV were about 1.2 eV off. The work and the dipole are unchecked. About a fifth of the library was added after this comparison: most of its magnets, ordered alloys and semimetals, every crystal of over 24 atoms, and those with Pr, Nd or a noble gas.", "properties": {"valence offset": {"bar": "missed, with a mean error in a change of 0.92 eV, against a bar of 0.35 and 1.76 for predicting no change", "least_change_taken_as_resolved": "0.95 eV"}, "conduction offset": {"bar": "missed, with a mean error in a change of 0.70 eV, against a bar of 0.35 and 1.42 for predicting no change", "least_change_taken_as_resolved": "0.95 eV"}}}, "known_limit": "Our DFT code often warns that a k-mesh, which is shifted off Γ, lacks the crystal's symmetry. For 107 bulk crystals with that warning, the HSE06 gaps were within 0.1 eV of VASP's. Its effect on the slabs is untested.", "warnings": ["Nothing tests how far the two crystals would react in time, or whether this interface could be grown. Other faces, endings or oxygen contents can give very different values."], "caution": "Some of these results are doubtful; see the notes after them.", "substrate": {"formula": "AlNbO4", "space_group": "C2/m", "lattice_lengths_A": [12.107, 3.755, 6.469], "face": "(20-1)", "cells_in_the_ending": 1, "outer_planes_before_relaxing": "O, Nb at 0.6 Å, O₂ at 1.7 Å, AlO at 2.4 Å (the cut goes through a plane of Nb₂O, and leaves it partly filled, with Nb)", "on_the_relaxed_bare_face": "each element's outermost atom lies at a depth of 0.0 Å for O, 0.7 Å for Nb and 2.8 Å for Al", "hse06_gap_eV": 5.12, "r2scan_rvv10_gap_without_spin_orbit_coupling_eV": 4.04, "spin_orbit_coupling_included": true, "bare_ionisation_energy_eV": 7.09, "bare_electron_affinity_eV": 1.97}, "film": {"formula": "GaP", "space_group": "F-43m", "lattice_lengths_A": [5.434, 5.434, 5.434], "face": "(110)", "cells_in_the_ending": 1, "outer_planes_before_relaxing": "GaP, GaP at 1.9 Å", "on_the_relaxed_bare_face": "each element's outermost atom lies at a depth of 0.0 Å for P and 0.6 Å for Ga", "note": "The lattice lengths are the unstrained crystal's, and the bare levels the strained film's.", "hse06_gap_eV": 2.21, "r2scan_rvv10_gap_without_spin_orbit_coupling_eV": 1.79, "spin_orbit_coupling_included": true, "bare_ionisation_energy_eV": 5.74, "bare_electron_affinity_eV": 3.53}, "fit": "4 cells of GaP(110) on 3 of AlNbO₄(20-1), with [1-11] along [132], in 83.2 Å² and 224 atoms; the film is strained by +3.6% and −3.9% in the plane and −0.6% along its normal", "values": {"valence_offset_eV": 2.11, "conduction_offset_eV": -0.79, "work_of_separation_J_per_m2": 0.37, "shortest_distance_across_A": 2.07, "interface_dipole_eV": 0.76, "alignment": "straddling (type I), with the lower conduction edge in GaP and the higher valence edge in GaP"}, "standard_errors": {}, "definitions": {"valence_offset_eV": "The film's valence edge less the substrate's.", "conduction_offset_eV": "The film's conduction edge less the substrate's.", "work_of_separation_J_per_m2": "The energy to part the interface into two relaxed slabs, with the film still strained.", "shortest_distance_across_A": "The shortest distance between an atom of the substrate and one of the film.", "interface_dipole_eV": "How far joining raises the film's levels against the substrate's, from where a common vacuum level puts them."}, "search": ["the learned potential PET-MAD, with D3's dispersion, relaxed 32 placings, and has a work of separation of 0.31 J/m² for this one", "AlNbO₄ ends, before relaxing and in one cell of its face, in O, Nb at 0.6 Å, O₂ at 1.7 Å, AlO at 2.4 Å (the cut goes through a plane of Nb₂O, and leaves it partly filled, with Nb)", "GaP ends, before relaxing and in one cell of its face, in GaP, GaP at 1.9 Å"], "other_endings": [], "bonding": "shortest distance across 2.07 Å (Ga–O, the film's atom first); contacts within 1.17 times their covalent radii and 0.7 Å of both atoms' shortest: Ga–O 2.4 per nm² at 2.07 Å, P–Nb 3.6 per nm² at 2.98–3.08 Å", "structure": {"cell_A": [[5.632, 7.384, 0.0], [-5.632, 7.384, 0.0], [0.0, 0.0, 53.76]], "symbols": "O Nb O O O Al Al O O O O Nb Nb O O O O Al Al O O O O Nb Nb O O O O Al Al O O O O Nb Nb O O O O Al Al O O O Nb O O Nb O O O Al Al O O O O Nb Nb O O O O Al Al O O O O Nb Nb O O O O Al Al O O O O Nb Nb O O O O Al Al O O O Nb O O Nb O O O Al Al O O O O Nb Nb O O O O Al Al O O O O Nb Nb O O O O Al Al O O O O Nb Nb O O O O Al Al O O O Nb O Ga P Ga P Ga P Ga P Ga P Ga P Ga P Ga P Ga P Ga P Ga P Ga P Ga P Ga P Ga P Ga P Ga P Ga P Ga P Ga P Ga P Ga P Ga P Ga P Ga P Ga P Ga P Ga P Ga P Ga P Ga P Ga P Ga P Ga P Ga P Ga P Ga P Ga P Ga P Ga P", "substrate_atoms": 144, "positions_from_the_learned_potential_A": [[-3.75, 5.11, 6.57], [0.0, 12.42, 7.29], [0.0, 10.88, 8.18], [-0.0, 13.75, 8.45], [1.88, 9.05, 9.12], [-0.0, 9.46, 9.34], [1.88, 7.44, 10.02], [0.0, 7.76, 10.22], [-0.0, 10.32, 10.93], [-0.0, 13.22, 10.97], [1.88, 8.36, 11.81], [0.0, 11.8, 12.07], [-0.0, 8.45, 12.36], [1.88, 11.89, 12.63], [-3.75, 7.04, 13.46], [-0.0, 9.94, 13.48], [-0.0, 12.45, 14.16], [-3.75, 5.43, 14.33], [-0.0, 10.75, 15.14], [1.88, 11.12, 15.32], [-3.75, 6.24, 15.99], [-0.0, 9.14, 16.02], [-0.0, 11.67, 16.85], [-0.0, 7.73, 17.12], [1.88, 11.79, 17.4], [1.88, 7.84, 17.68], [1.88, 10.38, 18.5], [-3.75, 5.9, 18.53], [-0.0, 8.4, 19.21], [1.88, 8.77, 19.38], [-3.75, 6.7, 20.19], [0.0, 14.45, 20.37], [1.88, 9.58, 21.04], [-3.75, 5.09, 21.07], [0.0, 7.62, 21.91], [1.89, 11.06, 22.16], [1.88, 7.7, 22.47], [-0.0, 11.13, 22.7], [0.01, 13.66, 23.48], [1.89, 9.17, 23.62], [1.87, 11.74, 24.29], [0.0, 12.03, 24.43], [1.88, 10.04, 25.21], [0.01, 10.42, 25.38], [-0.07, 13.08, 25.92], [1.88, 8.6, 26.44], [0.02, 14.46, 27.01], [-3.87, 6.99, 27.72], [3.76, 5.11, 6.57], [1.88, 5.04, 7.29], [1.88, 3.5, 8.18], [1.87, 6.37, 8.45], [-1.88, 9.05, 9.12], [-3.76, 9.46, 9.34], [-1.88, 7.44, 10.02], [-3.75, 7.76, 10.22], [1.88, 2.94, 10.93], [1.88, 5.83, 10.97], [-1.88, 8.36, 11.81], [1.88, 4.42, 12.07], [-3.76, 8.45, 12.36], [-1.88, 11.89, 12.63], [3.75, 7.04, 13.46], [1.88, 2.56, 13.48], [1.88, 5.06, 14.16], [3.75, 5.43, 14.33], [1.88, 3.36, 15.14], [-1.88, 11.12, 15.32], [3.75, 6.24, 15.99], [-3.75, 9.14, 16.02], [1.88, 4.29, 16.85], [-3.75, 7.73, 17.12], [-1.88, 11.79, 17.4], [-1.88, 7.84, 17.68], [-1.88, 10.38, 18.5], [3.75, 5.9, 18.53], [-3.75, 8.4, 19.21], [-1.88, 8.77, 19.38], [3.75, 6.7, 20.19], [1.88, 7.07, 20.37], [-1.88, 9.58, 21.04], [3.75, 5.09, 21.07], [-3.75, 7.64, 21.89], [-1.89, 11.06, 22.16], [-1.88, 7.71, 22.46], [1.87, 3.8, 22.72], [1.89, 6.33, 23.63], [-1.9, 9.19, 23.6], [-1.88, 11.74, 24.29], [1.89, 4.72, 24.55], [-1.87, 10.05, 25.19], [1.89, 3.11, 25.43], [1.89, 5.81, 26.23], [-1.86, 8.63, 26.35], [1.88, 7.12, 27.43], [3.98, 7.0, 27.98], [0.0, 5.11, 6.57], [-1.88, 5.04, 7.29], [-1.88, 3.5, 8.18], [-1.88, 6.37, 8.45], [0.0, 1.67, 9.12], [3.75, 9.46, 9.34], [0.0, 0.05, 10.02], [3.76, 7.76, 10.22], [-1.88, 2.94, 10.93], [-1.88, 5.83, 10.97], [-0.0, 0.97, 11.81], [-1.88, 4.42, 12.07], [3.75, 8.45, 12.36], [-0.0, 4.5, 12.63], [-0.0, 7.04, 13.46], [-1.88, 2.56, 13.48], [-1.88, 5.06, 14.16], [0.0, 5.43, 14.33], [-1.88, 3.36, 15.14], [0.0, 3.73, 15.32], [0.0, 6.24, 15.99], [3.75, 9.14, 16.02], [-1.88, 4.29, 16.85], [3.75, 7.73, 17.12], [0.0, 4.41, 17.4], [0.0, 0.46, 17.68], [0.0, 3.0, 18.5], [0.0, 5.9, 18.53], [3.75, 8.4, 19.21], [0.0, 1.39, 19.38], [-0.0, 6.7, 20.19], [-1.88, 7.07, 20.37], [0.0, 2.19, 21.04], [0.0, 5.09, 21.07], [3.75, 7.63, 21.9], [0.0, 3.68, 22.17], [0.0, 0.34, 22.44], [-1.87, 3.79, 22.72], [-1.9, 6.31, 23.57], [0.01, 1.84, 23.58], [0.0, 4.41, 24.33], [-1.89, 4.71, 24.52], [-0.0, 2.72, 25.16], [-1.9, 3.09, 25.42], [-1.83, 5.77, 26.11], [-0.03, 1.29, 26.21], [-1.97, 7.1, 27.28], [-0.02, 7.04, 28.21], [1.36, 8.8, 46.57], [0.17, 10.65, 47.19], [-1.07, 10.65, 45.16], [3.13, 8.8, 45.08], [1.73, 8.81, 43.16], [0.29, 10.65, 43.2], [-1.07, 10.65, 41.27], [3.13, 8.81, 41.27], [1.74, 8.81, 39.36], [0.31, 10.65, 39.36], [-1.07, 10.65, 37.45], [3.13, 8.81, 37.45], [1.74, 8.81, 35.54], [0.31, 10.65, 35.54], [-1.09, 10.66, 33.66], [3.14, 8.81, 33.67], [1.7, 8.87, 31.82], [0.32, 10.75, 31.75], [-1.42, 10.69, 30.23], [2.8, 8.86, 29.8], [1.36, 5.11, 46.57], [0.17, 6.95, 47.19], [-1.07, 6.96, 45.16], [3.13, 5.11, 45.08], [1.73, 5.12, 43.16], [0.29, 6.96, 43.2], [-1.07, 6.96, 41.27], [3.13, 5.12, 41.27], [1.74, 5.12, 39.36], [0.31, 6.96, 39.36], [-1.07, 6.96, 37.45], [3.13, 5.12, 37.45], [1.74, 5.12, 35.54], [0.31, 6.96, 35.54], [-1.12, 6.96, 33.68], [3.13, 5.11, 33.66], [1.71, 5.05, 31.79], [0.4, 6.95, 31.9], [-0.92, 6.96, 30.06], [2.8, 5.05, 29.75], [-4.28, 8.8, 46.57], [0.17, 3.26, 47.19], [-1.07, 3.27, 45.16], [-2.5, 8.8, 45.08], [-3.9, 8.81, 43.16], [0.29, 3.27, 43.2], [-1.07, 3.27, 41.27], [-2.51, 8.81, 41.27], [-3.89, 8.81, 39.36], [0.31, 3.27, 39.36], [-1.07, 3.27, 37.45], [-2.51, 8.81, 37.45], [-3.89, 8.81, 35.54], [0.31, 3.27, 35.54], [-1.09, 3.27, 33.66], [-2.53, 8.81, 33.6], [-3.86, 8.73, 31.6], [0.31, 3.18, 31.75], [-1.42, 3.23, 30.2], [-2.41, 8.73, 29.73], [1.36, 12.49, 46.57], [0.17, 14.34, 47.19], [4.56, 6.96, 45.16], [-2.5, 5.11, 45.08], [1.73, 12.5, 43.16], [0.29, 14.35, 43.2], [4.56, 6.96, 41.27], [-2.51, 5.12, 41.27], [-3.89, 5.12, 39.36], [0.31, 14.35, 39.36], [4.56, 6.96, 37.45], [-2.51, 5.12, 37.45], [-3.89, 5.12, 35.54], [0.31, 14.35, 35.54], [4.59, 6.96, 33.59], [-2.54, 5.12, 33.59], [-3.83, 5.19, 31.56], [0.26, 14.33, 31.58], [4.05, 6.95, 30.04], [-2.4, 5.19, 29.64]], "relaxed_positions_A": [[-3.75, 5.11, 6.57], [0.0, 12.42, 7.29], [0.0, 10.88, 8.18], [-0.0, 13.75, 8.45], [1.88, 9.05, 9.12], [-0.0, 9.46, 9.34], [1.88, 7.44, 10.02], [0.0, 7.76, 10.22], [-0.0, 10.32, 10.93], [-0.0, 13.22, 10.97], [1.88, 8.36, 11.81], [0.0, 11.8, 12.07], [-0.0, 8.45, 12.36], [1.88, 11.89, 12.63], [-3.75, 7.04, 13.46], [0.0, 9.94, 13.48], [0.0, 12.45, 14.16], [-3.75, 5.43, 14.33], [0.0, 10.75, 15.14], [1.88, 11.12, 15.32], [-3.75, 6.24, 15.99], [0.0, 9.14, 16.02], [0.0, 11.67, 16.85], [0.0, 7.73, 17.12], [1.88, 11.79, 17.4], [1.88, 7.84, 17.68], [1.88, 10.38, 18.5], [-3.75, 5.9, 18.53], [0.0, 8.4, 19.21], [1.88, 8.77, 19.38], [-3.75, 6.7, 20.19], [0.0, 14.45, 20.37], [1.88, 9.58, 21.04], [-3.75, 5.09, 21.07], [0.0, 7.61, 21.91], [1.89, 11.06, 22.17], [1.88, 7.72, 22.46], [-0.0, 11.14, 22.7], [0.01, 13.67, 23.48], [1.89, 9.19, 23.61], [1.88, 11.75, 24.28], [0.0, 12.04, 24.43], [1.88, 10.04, 25.21], [0.01, 10.42, 25.38], [-0.05, 13.07, 25.93], [1.87, 8.61, 26.45], [0.04, 14.47, 27.01], [-3.85, 7.0, 27.74], [3.76, 5.11, 6.57], [1.88, 5.04, 7.29], [1.88, 3.5, 8.18], [1.87, 6.37, 8.45], [-1.88, 9.05, 9.12], [-3.76, 9.46, 9.34], [-1.88, 7.44, 10.02], [-3.75, 7.76, 10.22], [1.88, 2.94, 10.93], [1.88, 5.83, 10.97], [-1.88, 8.36, 11.81], [1.88, 4.42, 12.07], [-3.76, 8.45, 12.36], [-1.88, 11.89, 12.63], [3.75, 7.04, 13.46], [1.88, 2.56, 13.48], [1.88, 5.06, 14.16], [3.75, 5.43, 14.33], [1.88, 3.36, 15.14], [-1.88, 11.12, 15.32], [3.75, 6.24, 15.99], [-3.75, 9.14, 16.02], [1.88, 4.29, 16.85], [-3.75, 7.73, 17.12], [-1.88, 11.79, 17.4], [-1.88, 7.84, 17.68], [-1.88, 10.38, 18.5], [3.75, 5.9, 18.53], [-3.75, 8.4, 19.21], [-1.88, 8.77, 19.38], [3.75, 6.7, 20.19], [1.88, 7.07, 20.37], [-1.88, 9.58, 21.04], [3.75, 5.09, 21.07], [-3.75, 7.63, 21.89], [-1.89, 11.06, 22.17], [-1.88, 7.72, 22.45], [1.87, 3.81, 22.72], [1.89, 6.33, 23.61], [-1.9, 9.2, 23.59], [-1.88, 11.75, 24.28], [1.89, 4.74, 24.55], [-1.88, 10.06, 25.19], [1.89, 3.12, 25.43], [1.88, 5.83, 26.22], [-1.86, 8.61, 26.33], [1.88, 7.12, 27.43], [3.99, 7.01, 27.97], [0.0, 5.11, 6.57], [-1.88, 5.04, 7.29], [-1.88, 3.5, 8.18], [-1.88, 6.37, 8.45], [0.0, 1.67, 9.12], [3.75, 9.46, 9.34], [0.0, 0.05, 10.02], [3.76, 7.76, 10.22], [-1.88, 2.94, 10.93], [-1.88, 5.83, 10.97], [-0.0, 0.97, 11.81], [-1.88, 4.42, 12.07], [3.75, 8.45, 12.36], [-0.0, 4.5, 12.63], [0.0, 7.04, 13.46], [-1.88, 2.56, 13.48], [-1.88, 5.06, 14.16], [0.0, 5.43, 14.33], [-1.88, 3.36, 15.14], [0.0, 3.73, 15.32], [0.0, 6.24, 15.99], [3.75, 9.14, 16.02], [-1.88, 4.29, 16.85], [3.75, 7.73, 17.12], [0.0, 4.41, 17.4], [0.0, 0.46, 17.68], [0.0, 3.0, 18.5], [0.0, 5.9, 18.53], [3.75, 8.4, 19.21], [0.0, 1.39, 19.38], [0.0, 6.7, 20.19], [-1.88, 7.07, 20.37], [0.0, 2.19, 21.04], [0.0, 5.09, 21.07], [3.75, 7.63, 21.9], [0.0, 3.68, 22.17], [0.0, 0.35, 22.43], [-1.87, 3.8, 22.72], [-1.9, 6.31, 23.56], [0.01, 1.85, 23.57], [0.0, 4.41, 24.32], [-1.89, 4.72, 24.52], [-0.0, 2.73, 25.16], [-1.89, 3.1, 25.41], [-1.83, 5.77, 26.09], [-0.02, 1.28, 26.2], [-1.96, 7.1, 27.27], [-0.03, 7.05, 28.19], [1.35, 8.81, 46.58], [0.16, 10.65, 47.2], [-1.08, 10.66, 45.17], [3.12, 8.81, 45.08], [1.72, 8.81, 43.16], [0.28, 10.66, 43.2], [-1.08, 10.66, 41.28], [3.12, 8.81, 41.28], [1.73, 8.81, 39.37], [0.3, 10.66, 39.37], [-1.08, 10.66, 37.46], [3.12, 8.81, 37.46], [1.73, 8.81, 35.55], [0.3, 10.66, 35.55], [-1.09, 10.67, 33.66], [3.13, 8.81, 33.67], [1.7, 8.88, 31.81], [0.32, 10.75, 31.75], [-1.42, 10.71, 30.21], [2.8, 8.88, 29.78], [1.35, 5.11, 46.58], [0.16, 6.96, 47.2], [-1.08, 6.96, 45.17], [3.12, 5.12, 45.08], [1.72, 5.12, 43.16], [0.28, 6.97, 43.2], [-1.08, 6.97, 41.28], [3.12, 5.12, 41.28], [1.73, 5.12, 39.37], [0.3, 6.97, 39.37], [-1.08, 6.97, 37.46], [3.12, 5.12, 37.46], [1.73, 5.12, 35.55], [0.3, 6.97, 35.55], [-1.12, 6.97, 33.67], [3.12, 5.12, 33.66], [1.71, 5.06, 31.78], [0.4, 6.96, 31.88], [-0.96, 6.98, 30.05], [2.8, 5.06, 29.73], [-4.28, 8.81, 46.58], [0.16, 3.27, 47.2], [-1.08, 3.27, 45.17], [-2.51, 8.81, 45.08], [-3.91, 8.81, 43.16], [0.28, 3.28, 43.2], [-1.08, 3.28, 41.28], [-2.51, 8.81, 41.28], [-3.9, 8.81, 39.37], [0.3, 3.28, 39.37], [-1.08, 3.28, 37.46], [-2.51, 8.81, 37.46], [-3.9, 8.81, 35.55], [0.3, 3.28, 35.55], [-1.09, 3.27, 33.66], [-2.54, 8.81, 33.6], [-3.85, 8.75, 31.59], [0.31, 3.2, 31.75], [-1.41, 3.25, 30.2], [-2.43, 8.77, 29.69], [1.35, 12.5, 46.58], [0.16, 14.34, 47.2], [4.55, 6.96, 45.17], [-2.51, 5.12, 45.08], [1.72, 12.5, 43.16], [0.28, 14.35, 43.2], [4.55, 6.97, 41.28], [-2.51, 5.12, 41.28], [-3.9, 5.12, 39.37], [0.3, 14.35, 39.37], [4.55, 6.97, 37.46], [-2.51, 5.12, 37.46], [-3.9, 5.12, 35.55], [0.3, 14.35, 35.55], [4.58, 6.96, 33.59], [-2.54, 5.13, 33.59], [-3.83, 5.19, 31.56], [0.26, 14.35, 31.57], [4.04, 6.97, 30.04], [-2.42, 5.19, 29.63]], "largest_force_eV_per_A": 0.067}, "notes_on_the_results": {"warnings": ["AlNbO₄'s bare levels, and so the dipole, are those of its partly filled plane, and may be far from a real surface's. So may the line-up, where the crystals hardly bond."]}, "run_times": ["structure search with the learned potential PET-MAD and D3 (224 atoms): 616 s on 16 vCPUs (AMD EPYC).", "r²SCAN+rVV10 potentials and edges of a bulk crystal in our DFT code, 2 runs (2 to 12 atoms): 3 to 6 s each on 16 vCPUs (AMD EPYC).", "HSE06 band edges of a bulk crystal in our DFT code, 2 runs (2 to 12 atoms): 8 to 10 s each on 16 vCPUs (AMD EPYC, Intel Xeon).", "r²SCAN+rVV10 relaxation of a slab in our DFT code, 3 runs (80 to 224 atoms): 28 to 329 s each on 16 vCPUs (AMD EPYC, Intel Xeon).", "r²SCAN+rVV10 single point of a slab in our DFT code (224 atoms): 375 s on 60 vCPUs (AMD EPYC).", "r²SCAN+rVV10 single point of a slab in our DFT code, 2 runs (80 to 144 atoms): 67 to 233 s each on 16 vCPUs (AMD EPYC)."]}